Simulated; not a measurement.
{"property": "nucleation of a metal on a surface: a small cluster, flat against heaped", "metal": "Ru", "atoms": 4, "substrate": "bare TiC(100)", "series": ["Ru clusters on bare TiC(100), by the number of atoms", "Clusters of 4 atoms on bare TiC(100), by the metal", "Clusters of 4 Ru atoms, by the substrate"], "slab": "The slab was cut from the bulk crystal, with 4 atomic layers. The lowest 2 are held at the bulk's places. Its cell has 104 atoms. ", "method": "Plane-wave PAW DFT, with a dipole correction, a 3×3 k-mesh and 0.15 eV of Gaussian smearing, from which the energies are extrapolated to none. r²SCAN+rVV10 (cutoff 450 eV) chose the structures. RPBE (420 eV) and PBEsol (420 eV) relaxed those again wherever they give a value, with no wider search. All are on r²SCAN+rVV10's lattice. In the DFT code each final energy had a search for lower electronic states with collinear spins, which doesn't try every magnetic order. There is no spin–orbit, zero-point or thermal term, and no vibrations were calculated. The free atom is in each method's lowest state, which needn't be the real atom's.", "search": "The learned potentials PET-MAD-S v1.6.0 and PET-OMat-S v1.0.0 (with D3) and a third one relaxed 450 random, grown and altered starts, and any that split or came within 4.3 Å of its periodic image was dropped. r²SCAN+rVV10 at 450 eV on a 2×2 k-mesh shifted off Γ began to relax 22 of their low structures, and went on with 7, of which 5 had the full settings. A potential also chose some of the relaxations' steps, but every structure here ends on DFT's own forces (at most 0.06 eV/Å, or 0.08 in the other relaxed methods).", "definitions": "A cluster is heaped if an atom sits on top of others, or stands over 1.2 Å above one and clearly further from the slab, so an upright one counts. Any other is called flat, and can be tilted, puckered or even three-dimensional. Either may be a saddle. One under which a bond of the slab has parted counts apart, as reacted. Reactions, alloying and defects weren't searched for. But for their difference, the energies are of the lower of flat and heaped, and a positive binding is a gain.", "known_errors": "This method missed our own marks against measurements. In r²SCAN+rVV10, dimers' binding on metals had a median error of 47% (0.09 eV; always guessing the measured median gives 34%), too strong in 6 of 14, with the right sign in 10 of 11 changes over 0.1 eV. Lone atoms' binding, nearly all on metals, had a median error of 26% (0.53 eV; always guessing the measured median gives 15%), too strong in 21 of 26, with the right sign in 48 of 62 changes over 0.1 eV. Whether the flat cluster of six is the lower gave the observed wetting in 50 of 59 pairs, and wrongly said 'wets' in 9 and 'does not wet' in 0, while guessing that metals alone are wetted gets 50. No nitride, silica or passivated face was among these. A search of twice the effort from another seed, on 25 random pairs of this sort, ended over 0.1 eV lower for 8 of 129 structures and as much higher for 1 (by at most 1.2 eV, or 11% of that one's binding against free atoms). It found 6 forms that the first hadn't, and missed 3. With a denser mesh (and a metal one layer thicker) or a wider sheet, the binding per atom of 12 clusters of four against free atoms moved by at most 0.09 eV (2%). Heaped less flat moved by at most 0.11 eV (10% of its mean size), but for one case whose new search missed the lowest heap, by 2.0 eV.", "doubts": ["Some of these results are doubtful; see the notes after them."], "energies_eV": {"binding per atom, against lone adatoms": {"r²SCAN+rVV10": 0.96, "RPBE": 0.97, "PBEsol": 1.07}, "binding of the last atom, against a lone adatom": {"r²SCAN+rVV10": 2.42, "RPBE": 2.33, "PBEsol": 2.61}, "energy per atom over the bulk metal": {"r²SCAN+rVV10": 1.42, "RPBE": 1.25, "PBEsol": 1.44}, "binding per atom, against free atoms": {"r²SCAN+rVV10": 5.26, "RPBE": 4.73, "PBEsol": 6.33}, "binding against two clusters, of 2 and 2 atoms": {"r²SCAN+rVV10": 2.28, "PBEsol": 1.94}}, "agreement_on_the_sign": {"binding per atom, against lone adatoms": "all 3 methods agree"}, "changes_of_form": ["The methods' values for the heaped cluster are of unlike magnetic states, whose atoms' moments sum to 5.7 μB in r²SCAN+rVV10, 2.1 μB in RPBE and 1.4 μB in PBEsol."], "reacted_over_the_lowest_intact_in_r²SCAN+rVV10_eV": 1.93, "structures_in_r²SCAN+rVV10": {"surface_cell_ang": [[11.02, 0.0], [0.0, 11.02]], "flat": {"shape": "planar", "raised_atoms": 0, "distances_between_neighbours_ang": [2.39, 2.39, 2.39, 2.39], "each_atom's_nearest_in_the_slab_ang": ["C 1.93", "C 1.93", "C 1.93", "C 1.93"], "heights_over_the_clean_slab's_highest_atom_but_H_ang": [1.91, 1.91, 1.91, 1.91], "largest_move_of_a_slab_atom_but_H_ang": 0.1, "bader_charge_e": -0.05, "atoms'_Hirshfeld_moments_muB": [1.3, 1.3, 1.3, 1.3], "moment_of_the_cell_muB": 5.9, "work_function_eV": 4.34, "binding_within_the_cluster_lifted_off_and_frozen_eV": 9.96, "binding_of_that_frozen_cluster_to_the_slab_eV": 11.06, "distance_to_its_periodic_image_ang": 7.7, "atoms_from_its_middle_ang": ["Ru 0.33 -1.65 0.00", "Ru -1.65 -0.33 0.00", "Ru 1.65 0.33 0.00", "Ru -0.33 1.65 0.00"], "nearest_slab_atoms_ang": ["C 2.14 0.43 -1.87", "C 0.43 -2.14 -1.87", "C -2.14 -0.43 -1.87", "C -0.43 2.14 -1.87", "Ti 0.00 0.00 -2.06", "Ti -2.63 1.75 -2.01", "Ti 1.75 2.63 -2.01", "Ti 2.63 -1.75 -2.01", "Ti -1.75 -2.63 -2.01", "Ti -0.87 4.28 -2.00", "Ti 4.28 0.87 -2.00", "Ti 0.87 -4.28 -2.00", "Ti -4.28 -0.87 -2.00"]}, "heaped": {"shape": "three-dimensional", "raised_atoms": 1, "distances_between_neighbours_ang": [2.32, 2.35, 2.51, 2.62, 2.74], "each_atom's_nearest_in_the_slab_ang": ["C 2.08, C 2.28, Ti 2.39", "C 3.38", "C 1.92", "C 1.96"], "heights_over_the_clean_slab's_highest_atom_but_H_ang": [1.72, 3.11, 1.81, 1.91], "largest_move_of_a_slab_atom_but_H_ang": 0.21, "bader_charge_e": 0.01, "atoms'_Hirshfeld_moments_muB": [1.1, 1.9, 1.1, 1.7], "moment_of_the_cell_muB": 6.3, "work_function_eV": 4.25, "binding_within_the_cluster_lifted_off_and_frozen_eV": 9.46, "binding_of_that_frozen_cluster_to_the_slab_eV": 8.65, "distance_to_its_periodic_image_ang": 8.1, "atoms_from_its_middle_ang": ["Ru 1.43 1.27 -0.42", "Ru -0.38 0.72 0.97", "Ru -1.73 -0.64 -0.33", "Ru 0.67 -1.35 -0.23"], "nearest_slab_atoms_ang": ["C -1.72 -0.17 -2.19", "C 0.89 -1.90 -2.10", "C 2.59 0.73 -2.06", "C 0.12 2.35 -1.95", "Ti 0.39 0.23 -2.29", "Ti 2.22 2.90 -2.29", "Ti -1.26 -2.40 -2.25", "Ti -3.85 -0.59 -2.27", "Ti 3.06 -1.45 -2.22", "C -3.34 -2.71 -2.09", "Ti -2.13 1.99 -2.19"]}, "reacted": {"shape": "three-dimensional", "distances_between_neighbours_ang": [2.44, 2.44, 2.54, 2.54, 2.67], "each_atom's_nearest_in_the_slab_ang": ["C 2.01, C 2.15", "C 2.01, C 2.14", "C 2.68", "C 2.03, C 2.03"], "heights_over_the_clean_slab's_highest_atom_but_H_ang": [1.81, 1.81, 3.5, 1.75], "slab_bonds_parted": {"C–Ti": 1}, "largest_move_of_a_slab_atom_but_H_ang": 0.82, "bader_charge_e": 0.21, "atoms'_Hirshfeld_moments_muB": [0.2, 0.2, 2.4, -0.1], "moment_of_the_cell_muB": 3.0, "work_function_eV": 4.09, "distance_to_its_periodic_image_ang": 8.3, "atoms_from_its_middle_ang": ["Ru 1.23 -1.32 -0.41", "Ru -1.69 0.63 -0.41", "Ru -0.33 -0.50 1.28", "Ru 0.79 1.18 -0.47"], "nearest_slab_atoms_ang": ["C -0.21 -0.32 -1.40", "C 1.49 2.24 -2.06", "C -2.77 1.37 -2.10", "C 2.33 -2.03 -2.10", "Ti 2.07 0.11 -2.34", "Ti -0.69 1.95 -2.34", "Ti 0.15 -2.58 -2.28", "Ti -2.44 -0.86 -2.28"]}}, "lone_adatom": {"binding_against_the_free_atom_eV": {"r²SCAN+rVV10": 4.3, "RPBE": 3.76, "PBEsol": 5.26}, "in_r²SCAN+rVV10": {"each_atom's_nearest_in_the_slab_ang": ["C 2.00, C 2.00"], "heights_over_the_clean_slab's_highest_atom_but_H_ang": [1.58], "largest_move_of_a_slab_atom_but_H_ang": 0.24, "bader_charge_e": 0.16, "atoms'_Hirshfeld_moments_muB": [1.3], "moment_of_the_cell_muB": 1.8, "work_function_eV": 4.06}}, "free_atom's_unpaired_electrons": {"r²SCAN+rVV10": 4.0, "RPBE": 4.0, "PBEsol": 4.0}, "bulk_metal_cohesive_energy_eV": {"r²SCAN+rVV10": 6.67, "RPBE": 5.98, "PBEsol": 7.77}, "clean_slab_in_r²SCAN+rVV10": {"work_function_eV": 4.5}, "other_runs": "Those of the lone adatom, the clean slab and the other references are in this pair's record of two atoms, and each smaller cluster's in its own.", "notes_on_the_results": {"doubts": ["With 4 Ru, a heaped structure that was about 0.9 eV lower on the rough settings didn't keep that form as it was relaxed further. So the heaped one that is left lies high, and the energies that would rest on it are left out.", "With 3 Ru a reacted structure lies lower in r²SCAN+rVV10, so the intact ones that the energies use are only metastable."]}, "run_times": ["relaxations with a learned potential, and not DFT, 5 runs (108 atoms): 1 to 14 s each on one shared H100.", "search for a cluster's structures on the learned potential PET-MAD-S v1.6.0 (108 atoms): 700 s on 8 vCPUs (AMD EPYC).", "search for a cluster's structures on the learned potential PET-OMat-S v1.0.0 (108 atoms): 426 s on 8 vCPUs (AMD EPYC).", "r²SCAN+rVV10 points of a first look at a cluster, in the DFT code, 8 runs (108 atoms): 107 to 277 s each on 16 vCPUs (AMD EPYC, Intel Xeon).", "r²SCAN+rVV10 points of a first look at a cluster (first steps chosen on PET-OMat-S v1.0.0, corrected to them), in the DFT code, 6 runs (108 atoms): 120 to 172 s each on 16 vCPUs (AMD EPYC, Intel Xeon).", "r²SCAN+rVV10 points of a first look at a cluster (first steps chosen on PET-MAD-S v1.6.0, corrected to them), in the DFT code, 8 runs (108 atoms): 107 to 305 s each on 16 vCPUs (AMD EPYC, Intel Xeon).", "r²SCAN+rVV10 points that relax a cluster (first steps chosen on PET-MAD-S v1.6.0, corrected to them), in the DFT code, 3 runs (108 atoms): 274 to 375 s each on 16 vCPUs (AMD EPYC, Intel Xeon).", "r²SCAN+rVV10 points that relax a cluster, with the search for lower states (first steps chosen on PET-OMat-S v1.0.0, corrected to them), in the DFT code, 2 runs (108 atoms): 727 to 1,245 s each on 32 vCPUs (AMD EPYC, Intel Xeon).", "r²SCAN+rVV10 points that relax a cluster, with the search for lower states (first steps chosen on PET-MAD-S v1.6.0, corrected to them), in the DFT code, 2 runs (108 atoms): 439 to 3,482 s each on 32 vCPUs (Intel Xeon).", "r²SCAN+rVV10 points that relax a cluster, with the search for lower states, in the DFT code (108 atoms): 1,494 s on 32 vCPUs (Intel Xeon).", "RPBE points that relax a cluster, with the search for lower states (first steps chosen on PET-OMat-S v1.0.0, corrected to them), in the DFT code, 2 runs (108 atoms): 207 to 696 s each on 32 vCPUs (AMD EPYC).", "PBEsol points that relax a cluster, with the search for lower states (first steps chosen on PET-OMat-S v1.0.0, corrected to them), in the DFT code, 2 runs (108 atoms): 262 to 1,227 s each on 32 vCPUs (AMD EPYC, AMD EPYC 9755).", "r²SCAN+rVV10 single points of a cluster lifted off its slab, with the search for lower states, in the DFT code, 2 runs (4 atoms): 145 to 387 s each on 8 vCPUs (AMD EPYC, Intel Xeon)."]}